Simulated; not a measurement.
{"formula": "Sc7BiP5", "space_group": "Cmcm", "property": "plasma frequency and Fermi velocity", "method": {"name": "r²SCAN", "program": "The DFT code and BoltzTraP2 26.3.1", "known_error": "In our tests on 28 metals, its plasma frequencies missed the measured ones by 13% in the median and were mostly too high, most of all in the magnets Fe and FeSn, at 1.7 and 2.6 times the measured."}, "notes": ["BoltzTraP2 interpolated the bands from 226 irreducible k-points. The sums over the Fermi surface are at 300 K, without spin–orbit coupling. The plasma frequency is Drude's, unscreened. All electrons are taken to have one mean free path λ, which isn't calculated. Correlations that make electrons heavier are left out."], "structure": {"cell": {"a": 3.828, "b": 12.425, "c": 22.407}, "sites": [["Sc", "4c", 0, 0.4822, 0.25], ["Sc", "8f", 0, 0.0916, 0.6034], ["Sc", "8f", 0, 0.1706, 0.1715], ["Sc", "8f", 0, 0.3638, 0.5344], ["Bi", "4c", 0, 0.7995, 0.25], ["P", "4a", 0, 0, 0], ["P", "8f", 0, 0.272, 0.0726], ["P", "8f", 0, 0.4591, 0.6409]], "relaxed_in": "r²SCAN", "starting_structure": "a guess, made by putting other elements into another crystal's structure, and relaxing or resizing it with learned potentials"}, "values": {"plasma_frequency_eV": 2.19, "rms_fermi_velocity_1e5_m_per_s": 3.53, "resistivity_times_mean_free_path_1e-16_ohm_m2": 38.3, "lowest_plasma_frequency_eV": 1.14, "highest_plasma_frequency_eV": 2.71, "resistivity_times_mean_free_path_along_best_axis_1e-16_ohm_m2": 25.1, "resistivity_times_mean_free_path_along_worst_axis_1e-16_ohm_m2": 130}, "ground_state": {"method": "r²SCAN", "program": "dft", "energy_above_hull_meV_per_atom": 0, "magnetic_order": "none"}, "notes_on_the_results": {"notes": ["The plasma frequency is 2.71 eV along a, 2.40 along b and 1.14 along c, with a root mean square of 2.19. On their own k-mesh, these sums have 0.30 states per eV and atom at the Fermi level.", "The resistivity times λ is 25.1 × 10⁻¹⁶ Ω m² along a, 32.6 along b and 130 along c, with a harmonic mean of 38.3."]}, "run_times": {"this_property": ["r²SCAN single point with band energies, 5 runs (26 atoms, 80 k-points): from 25 s (bands at 44 k-points) to 74 s (bands at 320 k-points) on 16 vCPUs (AMD EPYC), summing to 4.1 min.", "BoltzTraP2, band interpolation and Boltzmann transport, 3 runs (26 atoms): from 2 s (9 bands, 44 irreducible k-points) to 4 s (10 bands, 226 irreducible k-points) on 4 vCPUs (Intel Xeon), summing to 8 s.", "Together these used 66 vCPU-minutes."]}}